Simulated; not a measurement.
{"reaction": "InCl3 + CH3CH2OH → In(CH3CH2O)Cl2 + HCl", "what": "Protolysis in the gas: the CH3CH2O of CH3CH2OH takes the place of Cl on In, and that leaves with its H.", "about": "One reaction of two uncharged molecules in the gas. The first is a precursor for atomic layer or chemical vapour deposition, a fragment of one or the product of its earlier exchanges, and the other a co-reactant, etchant, by-product or radical that it may meet. Such reactions run where doses overlap, and are only analogues of those on a surface. The reaction was listed by rule, so the same pair may react faster in another way, and its molecules may never have been made. Each is taken as a monomer, though some, such as BH3 and many of Al's, dimerise. Formulas show which atoms are joined, and no multiple bonds.", "method": {"program": "PySCF 2.15.1, in Gaussian basis sets with density fitting. Elements beyond Kr have scalar-relativistic core potentials, and lighter ones no relativity.", "search": "The learned potential OrbMol-v2 searched each molecule's shapes, conformers and spins. It sought the path from random guesses with the bonds half made, and by drawing the free molecules together, and followed each saddle down on both sides. Isomers of one complex are taken to interconvert freely.", "structures": "The lowest few forms of each molecule and the lowest path's saddles were relaxed in ωB97X-D3(BJ), in def2-TZVP with def2-SVP on C and H. So were that path's intermediates, and the reactants' complex and the deepest one where the potential binds them by over 34 kJ/mol, in one whole spin. That functional also gave the harmonic vibrations (by finite differences), the dipoles, the Mayer bond orders and the Hirshfeld charges, whose free atoms are spherical, spin-restricted Hartree–Fock ones.", "energies": "Single points on those structures in def2-TZVPD, with no counterpoise correction. ωB97M-V is the main method, and each molecule has the spin that is lowest in it. Open shells are unrestricted, and so is a singlet saddle, pair's complex or molecule with a partly filled d shell, where ωB97X-D3(BJ) finds that lower. Those states were tested for stability only in that functional, from which the others start. The d⁰ molecules of Cr, Ru and Os were tested too, unless a doubt says otherwise, but are taken as open shells only where all four functionals prefer that by 8 kJ/mol or more, since exact exchange favours it. Other singlet molecules are restricted and untested. r²SCAN has no exact exchange, and usually puts barriers too low. Spin–orbit coupling is left out, but for the levels of free O, OH and halogen atoms, which are from separate first-order PBE0 runs in our DFT code.", "CCSD(T)": "On restricted Hartree–Fock orbitals with a frozen core, in def2-TZVPP, plus MP2's change on going to def2-QZVPP. It isn't extrapolated to a complete basis. Transition metals' outer s and p shells, and the d shells of Ga to Br and In to I, are correlated in these valence bases with no counterpoise correction, which overbinds their saddles and complexes (by up to 26 kJ/mol, or 39%, in a few tests in MP2).", "thermal_terms": "Ideal gases at 1 bar, of rigid rotors with unscaled harmonic vibrations, each in one conformer. The entropy of modes under about 100 cm⁻¹ is damped by Grimme's formula. All the methods share these terms.", "rates": "Transition-state theory from the free reactants over each saddle, with Eckart's tunnelling. That is in series with their meeting, as hard spheres 5 Å across, and with the products' parting, by detailed balance with such a meeting (or for a single product, with its falling apart at kT/h). They're forward rates, in the limit of high pressure, with any complex in a steady state. An error of 10 kJ/mol changes one eightfold at 300 °C. The shared entropies' error can be tenfold too, and isn't in the spread."}, "known_errors": ["Against measurements on small molecules, ωB97M-V missed three of our five marks. Its reaction enthalpies are off by 7 kJ/mol on average (8%) in 27 cases with no transition metal, which passed, and by 20 (24%) in 14 with one, which missed. Its 16 rates of abstraction are off threefold on average, which passed. Its 12 other rates are off twentyfold, and their changes between like cases by 106%, which missed. The worst are its only two of transition metals: Ti(NMe2)4 with NH3 is ten million times too slow, for no known reason, and Fe(CO)4 with H2, which changes spin, 20,000 times too fast. Its 20 activation energies are off by 7 kJ/mol (42%), which missed. In that order CCSD(T), which lacks that Ti case, is off by 6%, 16%, elevenfold, eightfold and 21%. Four more cases have no calculated rate. Nearly all the rates are of silanes and germanes, and none is of Mo, W, Ru, Rh or Ir, nor of an exchange between centres, a silylation, an addition to an oxo or a transfer of O.", "In 47 random cases with a rate, most of them small, a separate search from other random starts gave one over ten times higher in 1 (2%), by 300,000 times, and over ten times lower in 2.", "DFT refines only the potential's lowest saddle for a stage, unless that fails. "], "molecules": {"InCl3": {"spin": "singlet", "reacting_bonds": ["In–Cl 2.28 Å, order 1.06"], "charges_e": ["In +0.67"], "dipole_D": 0.01, "symmetry_number": 6}, "CH3CH2OH": {"spin": "singlet", "reacting_bonds": ["H–O 0.96 Å, order 0.98"], "dipole_D": 1.66, "symmetry_number": 1}, "In(CH3CH2O)Cl2": {"spin": "singlet", "reacting_bonds": ["In–O 1.95 Å, order 1.00"], "charges_e": ["In +0.70"], "dipole_D": 1.97, "symmetry_number": 1}, "HCl": {"spin": "singlet", "reacting_bonds": ["H–Cl 1.28 Å, order 0.99"], "dipole_D": 1.26, "symmetry_number": 1}}, "reaction_enthalpy_at_298_K_kJ_mol": {"ωB97M-V": 76.4, "PW6B95-D3(BJ)": 78.2, "PBE0-D3(BJ)": 79.3, "r²SCAN-D4": 72.5, "CCSD(T)": 69.2, "range": "10.1 kJ/mol, 13% of their mean size", "signs": "agree"}, "of_which_zero_point_kJ_mol": -11.2, "reaction_entropy_at_298_K_J_mol_K": -8.5, "ωB97M-V_reaction_free_energy_at_1_bar_kJ_mol": {"100 °C": 80.2, "200 °C": 81.8, "300 °C": 83.4, "400 °C": 85.0}, "paths": [{"whole_spin": "singlet", "tries": 72, "path": "The lowest found. A lower one may exist.", "stages": [{"no_barrier": "On the potential the free products can fall together into the reactants' complex with no barrier. ωB97X-D3(BJ) single points at 23 places on that approach, from +1 to -201 kJ/mol over those molecules in their lowest spins, show none over 4 kJ/mol, though one between two of them wouldn't show, and that functional and basis tend to bind more than ωB97M-V does."}], "lowest_complexes_found": [{"what": "the reactants' complex", "enthalpy_over_the_free_reactants_at_298_K_kJ_mol": {"ωB97M-V": -99.6, "PW6B95-D3(BJ)": -91.2, "PBE0-D3(BJ)": -93.3, "r²SCAN-D4": -98.3, "range": "8.4 kJ/mol, 9% of their mean size", "signs": "agree"}, "entropy_at_298_K_J_mol_K": -149.6, "parting": ["In–Cl 2.32 Å, order 0.97", "H–O 0.97 Å, order 0.94"], "forming": ["In–O 2.24 Å, order 0.33", "H–Cl 2.96 Å, order 0.00"], "charge_on_the_first_reactants_atoms_e": -0.25}]}], "rates": {"no_saddle": "The methods enter only by the reaction's free energy, so their agreement says nothing of the rate's error.", "°C": [100, 200, 300, 400], "log10_rate_constant_cm3_per_molecule_and_s": {"ωB97M-V": [-20.6, -18.4, -16.9, -15.9], "PW6B95-D3(BJ)": [-20.9, -18.6, -17.1, -16.0], "PBE0-D3(BJ)": [-21.0, -18.7, -17.2, -16.1], "r²SCAN-D4": [-20.1, -17.9, -16.6, -15.6], "CCSD(T)": [-19.6, -17.6, -16.3, -15.3], "range": [1.4, 1.1, 0.9, 0.8]}, "ωB97M-V_log10_chance_per_collision": [-11.2, -9.0, -7.6, -6.6], "ωB97M-V_limited_at_300_°C_by": "the products' parting, so this is only a ceiling, and the need to line up can make the real rate far lower"}, "run_times": ["search over shapes, conformers and spins, with the learned potential OrbMol-v2, 4 runs (2 to 11 atoms): 10 to 34 s each on 4 vCPUs (AMD EPYC, Intel Xeon).", "ωB97X-D3(BJ) relaxations and vibrations, and single points in four functionals, in PySCF, 2 runs (4 to 11 atoms): 74 to 281 s each on 8 vCPUs (AMD EPYC).", "ωB97X-D3(BJ) relaxations and vibrations, and single points in four functionals, in PySCF, 2 runs (2 to 9 atoms): 8 to 112 s each on 4 vCPUs (AMD EPYC, Intel Xeon).", "search for a reaction's path, with the learned potential OrbMol-v2 (13 atoms): 291 s on 16 vCPUs (AMD EPYC).", "ωB97X-D3(BJ) single points along a path, in PySCF (13 atoms): 341 s on 8 vCPUs (AMD EPYC).", "ωB97X-D3(BJ) relaxation of a complex, its vibrations, and single points in four functionals, in PySCF (13 atoms): 935 s on 8 vCPUs (AMD EPYC).", "CCSD(T) in a triple-zeta basis, and MP2 in that and a quadruple-zeta one, in PySCF (4 atoms): 120 s on 8 vCPUs (AMD EPYC).", "CCSD(T) in a triple-zeta basis, and MP2 in that and a quadruple-zeta one, in PySCF, 2 runs (2 to 9 atoms): 4 to 73 s each on 4 vCPUs (AMD EPYC, Intel Xeon).", "CCSD(T) in a triple-zeta basis, and MP2 in that and a quadruple-zeta one, in PySCF (11 atoms): 1,460 s on 16 vCPUs (AMD EPYC)."]}